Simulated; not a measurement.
{"material": "P-6m2 TaN(10-11) on I4/mmm Th₂N₂Te(101)", "family": "metals on semiconductors and insulators", "design": {"substrate": "Th2N2Te", "film": "TaN P-6m2", "fit": 1}, "method": "One abrupt interface between two stoichiometric slabs in vacuum, at 0 K, with the film strained to the substrate. Indices are on the axes of each space group's standard setting. Each crystal was relaxed beforehand in r²SCAN+rVV10 in VASP. The learned potential PET-MAD ranked its faces and endings, and with D3 chose the arrangement, and but for magnetic metals and some other magnets set the film's thinning and inner displacements and each slab's far face, which DFT holds as they are. r²SCAN+rVV10 in our DFT code (PAW, 480 eV, dipole correction) relaxed up to 6 Å on each side of the interface, and the same atoms of each slab alone, for up to three pairs of endings. The values are those of the pair with the highest work of separation less the cost of its two cuts, which is the potential's less what the bare slabs gain in DFT. Band edges are those of the unstrained bulk crystals in HSE06, plus any spin–orbit shift from r²SCAN in VASP, lined up by the atoms' potentials in each slab's middle, and followed to the interface along any field there.", "check_against_measurements": {"summary": "The barriers were compared with published measurements on 249 pairs, whatever face was measured and with a pair's two barriers related by its measured gap, and were 0.45 eV off for electrons and 0.53 for holes (root mean square), with the largest misses on wide gaps. Their differences between two substrates under one metal beat predicting none, though for electrons only narrowly without the gaps of over 5 eV, but those between two metals on one substrate didn't: they were 0.44 eV off against 0.38, though 70% of those measured at 0.2 eV or more had the right sign. The works were compared with those of 62 pairs, mostly from liquid drops on ceramics or glass and then raised by 28% (the median by which the solid metals' calculated surface energies exceed their liquids' measured surface tensions), and were 0.76 J/m² too high on average, most of all on nitrides, SiC and diamond, and their differences were worse than predicting none (1.04 against 0.54 J/m²). The dipole is unchecked. Where two metals' barriers were calculated to differ by 0.65 eV or more, the measured difference was typically a third of that, so a ranking of metals is the calculation's, and may not hold in real contacts. The 25 electron barriers that were calculated at 0.6 eV or less, with 1.5 eV or more for holes, were 0.5 eV too low on average. About a fifth of the library was added after this comparison: most of its magnets, ordered alloys and semimetals, every crystal of over 24 atoms, and those with Pr, Nd or a noble gas. Eleven electron barriers with those metals, seven of them Cr's, were then 0.77 eV off, or 0.43 without Cr on BN, which was 2.2 eV too low. Three more were stopped unfinished.", "properties": {"electron barrier": {"bar": "missed, with an error in a change of substrate of 0.63 eV, against a bar of 0.40 and 1.31 for predicting no change", "least_change_taken_as_resolved": "0.65 eV"}, "hole barrier": {"bar": "missed, with an error in a change of substrate of 0.80 eV, against a bar of 0.40 and 1.71 for predicting no change", "least_change_taken_as_resolved": "0.8 eV"}}, "failed": {"a barrier's change between two metals on one substrate": "an error of 0.44 eV, against a bar of 0.40 and 0.38 for predicting no change", "work of separation": "an error in a change of 1.04 J/m², against a bar of 0.45 and 0.54 for predicting no change"}}, "known_limit": "Against measurements of liquid metals on crystals with a gap, this method's works of separation did worse than predicting no change. They are those of ideal, clean faces, and can be many times the measured ones, above all on diamond, SiC and nitrides. Our DFT code often warns that a k-mesh, which is shifted off Γ, lacks the crystal's symmetry. For 107 bulk crystals with that warning, the HSE06 gaps were within 0.1 eV of VASP's. Its effect on the slabs is untested.", "warnings": ["Nothing tests how far the two crystals would react in time, or whether this interface could be grown. Other faces, endings or oxygen contents can give very different values."], "substrate": {"formula": "Th2N2Te", "space_group": "I4/mmm", "lattice_lengths_A": [4.096, 4.096, 13.086], "face": "(101)", "cells_in_the_ending": 1, "outer_planes_before_relaxing": "Th, N at 0.3 Å, Te at 1.3 Å, N at 2.3 Å", "on_the_relaxed_bare_face": "each element's outermost atom lies at a depth of 0.0 Å for Th, 0.1 Å for N and 1.1 Å for Te", "hse06_gap_eV": 2.05, "r2scan_rvv10_gap_without_spin_orbit_coupling_eV": 1.98, "spin_orbit_coupling_included": true, "bare_ionisation_energy_eV": 3.19, "bare_electron_affinity_eV": 1.14}, "film": {"formula": "TaN", "space_group": "P-6m2", "lattice_lengths_A": [2.931, 2.931, 2.881], "face": "(10-11)", "cells_in_the_ending": 1, "outer_planes_before_relaxing": "Ta, N at 0.3 Å, Ta at 1.9 Å, N at 2.2 Å", "on_the_relaxed_bare_face": "each element's outermost atom lies at a depth of 0.0 Å for Ta and 0.3 Å for N", "note": "The lattice lengths are the unstrained crystal's, and the bare levels the strained film's.", "bare_work_function_eV": 4.39}, "fit": "5 cells of TaN(10-11) on 2 of Th₂N₂Te(101), with [11-2-3] along [010], in 56.2 Å² and 120 atoms; the film is strained by +4.1% and −4.1% in the plane and +0.1% along its normal", "values": {"electron_barrier_eV": 0.38, "hole_barrier_eV": 1.66, "work_of_separation_J_per_m2": 2.47, "shortest_distance_across_A": 2.01, "interface_dipole_eV": 2.86}, "standard_errors": {}, "definitions": {"electron_barrier_eV": "The substrate's conduction edge less the Fermi level.", "hole_barrier_eV": "The Fermi level less the substrate's valence edge.", "work_of_separation_J_per_m2": "The energy to part the interface into two relaxed slabs, with the film still strained.", "shortest_distance_across_A": "The shortest distance between an atom of the substrate and one of the film.", "interface_dipole_eV": "How far joining raises the film's levels against the substrate's, from where a common vacuum level puts them."}, "search": ["the learned potential PET-MAD, with D3's dispersion, relaxed 32 placings, and has a work of separation of 2.66 J/m² for this one", "Th₂N₂Te ends, before relaxing and in one cell of its face, in Th, N at 0.3 Å, Te at 1.3 Å, N at 2.3 Å", "TaN ends, before relaxing and in one cell of its face, in Ta, N at 0.3 Å, Ta at 1.9 Å, N at 2.2 Å"], "other_endings": [], "bonding": "shortest distance across 2.01 Å (Ta–N, the film's atom first); contacts within 1.17 times their covalent radii and 0.7 Å of both atoms' shortest: Ta–N 5.3 per nm² at 2.01–2.27 Å, N–Th 7.1 per nm² at 2.50–3.10 Å, Ta–Th 3.6 per nm² at 2.97–3.10 Å, Ta–Te 3.6 per nm² at 3.13–3.18 Å", "structure": {"cell_A": [[4.096, 0.0, 0.0], [0.0, 13.712, 0.0], [0.0, 0.0, 44.8]], "symbols": "Th N Te N Th Th N Te N Th Th N Te N Th Th N Te N Th Th N Te N Th Th N Te N Th Th N Te N Th Th N Te N Th Th N Te N Th Th N Te N Th N Ta N Ta N Ta N Ta N Ta N Ta N Ta N Ta N Ta N Ta N Ta N Ta N Ta N Ta N Ta N Ta N Ta N Ta N Ta N Ta N Ta N Ta N Ta N Ta N Ta N Ta N Ta N Ta N Ta N Ta N Ta N Ta N Ta N Ta N Ta", "substrate_atoms": 50, "positions_from_the_learned_potential_A": [[4.09, 0.3, 6.69], [2.05, 1.24, 6.78], [0.0, 4.67, 7.75], [4.09, 1.0, 8.74], [2.04, 2.13, 8.96], [2.05, 6.23, 10.46], [2.05, 0.52, 10.71], [0.0, 3.67, 11.68], [2.05, 6.79, 12.66], [2.05, 1.03, 13.0], [2.05, 5.09, 14.27], [0.0, 6.18, 14.61], [0.0, 2.45, 15.59], [2.05, 5.57, 16.57], [0.0, 6.66, 16.91], [2.05, 3.87, 18.18], [0.0, 4.96, 18.52], [0.0, 1.22, 19.5], [2.04, 4.37, 20.52], [4.09, 5.5, 20.72], [2.01, 2.85, 22.35], [4.08, 3.92, 22.5], [4.03, 0.37, 23.58], [2.04, 3.61, 24.87], [4.01, 5.02, 24.51], [2.05, 7.16, 6.69], [4.09, 8.1, 6.78], [2.05, 11.53, 7.75], [2.05, 7.86, 8.74], [4.09, 8.98, 8.96], [4.09, 13.09, 10.46], [4.09, 7.37, 10.71], [2.05, 10.53, 11.68], [0.0, 13.65, 12.66], [0.0, 7.88, 13.0], [0.0, 11.95, 14.27], [2.05, 13.04, 14.61], [2.05, 9.3, 15.59], [4.1, 12.43, 16.57], [2.05, 13.51, 16.91], [0.0, 10.73, 18.18], [2.05, 11.81, 18.52], [2.05, 8.08, 19.5], [0.01, 11.31, 20.44], [2.05, 12.43, 20.68], [0.01, 9.67, 22.1], [2.07, 10.77, 22.3], [1.9, 7.32, 23.45], [0.05, 10.41, 24.42], [2.09, 11.66, 24.38], [1.44, 3.2, 38.11], [0.41, 1.35, 37.87], [3.56, 2.49, 36.29], [1.57, 3.27, 35.99], [1.49, 1.71, 34.38], [3.61, 2.51, 34.09], [3.54, 0.96, 32.5], [1.55, 1.74, 32.19], [0.66, 2.93, 30.62], [3.59, 0.97, 30.29], [2.71, 2.18, 28.7], [0.7, 2.94, 28.4], [0.67, 1.48, 26.84], [3.65, 13.27, 26.52], [0.62, 5.94, 38.11], [3.69, 4.09, 37.87], [2.74, 5.23, 36.29], [0.75, 6.01, 35.99], [0.67, 4.46, 34.38], [2.79, 5.25, 34.09], [2.72, 3.7, 32.5], [0.73, 4.48, 32.19], [3.95, 5.69, 30.64], [2.77, 3.71, 30.32], [1.91, 4.92, 28.81], [4.01, 5.71, 28.43], [3.98, 4.19, 26.88], [2.71, 2.25, 26.41], [3.9, 8.68, 38.11], [2.87, 6.84, 37.87], [1.92, 7.97, 36.29], [4.02, 8.75, 35.99], [3.95, 7.2, 34.38], [1.97, 7.99, 34.09], [1.9, 6.44, 32.5], [4.0, 7.22, 32.19], [3.13, 8.43, 30.6], [1.96, 6.48, 30.31], [1.09, 7.66, 28.69], [3.18, 8.43, 28.34], [3.18, 6.84, 26.82], [1.95, 4.89, 26.69], [3.08, 11.42, 38.11], [2.05, 9.58, 37.87], [1.1, 10.72, 36.29], [3.2, 11.5, 35.99], [3.13, 9.94, 34.38], [1.15, 10.74, 34.09], [1.08, 9.18, 32.5], [3.18, 9.97, 32.19], [2.3, 11.16, 30.59], [1.13, 9.21, 30.27], [0.25, 10.4, 28.69], [2.34, 11.19, 28.31], [2.28, 9.65, 26.75], [1.17, 7.57, 26.46], [2.26, 0.46, 38.11], [1.23, 12.32, 37.87], [0.29, 13.46, 36.29], [2.39, 0.53, 35.99], [2.31, 12.68, 34.38], [0.33, 13.48, 34.09], [0.26, 11.93, 32.5], [2.37, 12.71, 32.19], [1.49, 0.19, 30.61], [0.31, 11.94, 30.27], [3.55, 13.14, 28.7], [1.56, 0.24, 28.35], [1.57, 12.49, 26.75], [0.2, 10.28, 26.4]], "relaxed_positions_A": [[4.09, 0.3, 6.69], [2.05, 1.24, 6.78], [0.0, 4.67, 7.75], [4.09, 1.0, 8.74], [2.04, 2.13, 8.96], [2.05, 6.23, 10.46], [2.05, 0.52, 10.71], [0.0, 3.67, 11.68], [2.05, 6.79, 12.66], [2.05, 1.03, 13.0], [2.05, 5.09, 14.27], [0.0, 6.18, 14.61], [0.0, 2.45, 15.59], [2.05, 5.57, 16.57], [0.0, 6.66, 16.91], [2.05, 3.87, 18.18], [0.0, 4.96, 18.52], [0.0, 1.22, 19.5], [2.03, 4.35, 20.53], [4.09, 5.48, 20.76], [2.01, 2.84, 22.43], [4.07, 3.91, 22.53], [4.05, 0.29, 23.54], [2.05, 3.56, 24.87], [3.95, 5.06, 24.56], [2.05, 7.16, 6.69], [4.09, 8.1, 6.78], [2.05, 11.53, 7.75], [2.05, 7.86, 8.74], [4.09, 8.98, 8.96], [4.09, 13.09, 10.46], [4.09, 7.37, 10.71], [2.05, 10.53, 11.68], [0.0, 13.65, 12.66], [0.0, 7.88, 13.0], [0.0, 11.95, 14.27], [2.05, 13.04, 14.61], [2.05, 9.3, 15.59], [4.1, 12.43, 16.57], [2.05, 13.51, 16.91], [0.0, 10.73, 18.18], [2.05, 11.81, 18.52], [2.05, 8.08, 19.5], [0.01, 11.28, 20.44], [2.05, 12.41, 20.72], [0.0, 9.66, 22.13], [2.06, 10.74, 22.33], [1.88, 7.28, 23.39], [0.07, 10.35, 24.46], [2.07, 11.64, 24.43], [1.46, 3.17, 38.16], [0.43, 1.33, 37.92], [3.58, 2.46, 36.34], [1.58, 3.24, 36.05], [1.51, 1.69, 34.43], [3.63, 2.48, 34.14], [3.56, 0.93, 32.56], [1.56, 1.71, 32.24], [0.67, 2.9, 30.66], [3.6, 0.95, 30.34], [2.7, 2.15, 28.72], [0.69, 2.91, 28.45], [0.66, 1.46, 26.89], [3.64, 13.26, 26.55], [0.64, 5.91, 38.16], [3.71, 4.07, 37.92], [2.76, 5.2, 36.34], [0.77, 5.98, 36.05], [0.69, 4.43, 34.43], [2.81, 5.22, 34.14], [2.74, 3.67, 32.56], [0.75, 4.46, 32.24], [3.95, 5.66, 30.67], [2.77, 3.69, 30.36], [1.89, 4.89, 28.84], [3.99, 5.68, 28.47], [3.96, 4.15, 26.89], [2.69, 2.2, 26.47], [3.92, 8.66, 38.16], [2.89, 6.81, 37.92], [1.94, 7.95, 36.34], [4.04, 8.73, 36.05], [3.97, 7.17, 34.43], [1.99, 7.97, 34.14], [1.92, 6.41, 32.56], [4.02, 7.2, 32.24], [3.13, 8.4, 30.63], [1.97, 6.45, 30.35], [1.08, 7.63, 28.7], [3.18, 8.41, 28.38], [3.21, 6.82, 26.81], [1.93, 4.86, 26.73], [3.1, 11.4, 38.16], [2.07, 9.55, 37.92], [1.12, 10.69, 36.34], [3.22, 11.47, 36.05], [3.15, 9.91, 34.43], [1.17, 10.71, 34.14], [1.1, 9.16, 32.56], [3.2, 9.94, 32.24], [2.31, 11.13, 30.63], [1.14, 9.18, 30.32], [0.25, 10.38, 28.73], [2.34, 11.17, 28.39], [2.28, 9.65, 26.8], [1.18, 7.49, 26.48], [2.28, 0.43, 38.16], [1.25, 12.3, 37.92], [0.3, 13.43, 36.34], [2.4, 0.5, 36.05], [2.33, 12.66, 34.43], [0.35, 13.45, 34.14], [0.28, 11.9, 32.56], [2.38, 12.68, 32.24], [1.5, 0.16, 30.65], [0.32, 11.92, 30.32], [3.54, 13.12, 28.73], [1.55, 0.2, 28.42], [1.53, 12.42, 26.83], [0.21, 10.28, 26.47]], "largest_force_eV_per_A": 0.033}, "run_times": ["structure search with the learned potential PET-MAD and D3 (120 atoms): 172 s on 16 vCPUs (AMD EPYC).", "r²SCAN+rVV10 potentials and edges of a bulk crystal in our DFT code (5 atoms): 4 s on 16 vCPUs (AMD EPYC).", "HSE06 band edges of a bulk crystal in our DFT code (5 atoms): 9 s on 16 vCPUs (AMD EPYC).", "r²SCAN+rVV10 relaxation of a slab in our DFT code, 3 runs (50 to 120 atoms): 66 to 337 s each on 16 vCPUs (AMD EPYC, Intel Xeon).", "r²SCAN+rVV10 single point of a slab in our DFT code, 3 runs (50 to 120 atoms): 36 to 198 s each on 16 vCPUs (AMD EPYC, Intel Xeon)."]}